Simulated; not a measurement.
{"series": "Adsorption of the methylsilanes on hydroxylated hexagonal La₂O₃(0001), with 10.0 OH per nm²", "what_changes": "the number of methyl groups", "about": "These values are gathered from the members' own records, and the series may have further members that aren't given here. A pair of members is compared in the methods that have both. The methods disagree on it if two put it in opposite orders, each by more than any stated margin, and it's otherwise too close to tell if one is within that margin. Signs are counted likewise. A percentage is null where the mean size is within the margin. Agreement between methods doesn't show that they're right.", "quantities": [{"quantity": "adsorption energy, in eV", "methods_and_checks": ["Plane-wave PAW DFT, with one adsorbate in a periodic slab's cell. A learned potential proposed the poses, r²SCAN+rVV10 relaxed the best, and the other functionals took its lowest structure, which they relaxed again on metals and left as it was elsewhere, so another form may be lower in them. Each value is for the lowest structure found in which the adsorbate stays whole, counted from the clean slab and the free adsorbate, and is negative for binding. A member that reacted in every start, or in effect in its lowest structure, is missing. Reactions weren't searched for and no barrier was calculated, so a member with no remark on a lower product may be only metastable too. Members can also differ in their cell, as each one's coverage shows, and unlike surfaces in their slab's thickness and in how fully they're ended."], "members": [{"member": "SiH4", "note": "0.8 per nm²; Si bonded to the surface's O at 1.94 Å; counted from a metastable form of the clean slab; its class is unchecked against measurements", "r²SCAN+rVV10": -0.39, "rev-vdW-DF2": -0.25, "RPBE-D3": -0.23, "HSE06-D3": -0.56, "ωB97M-V": -0.38}, {"member": "SiHMe3", "note": "0.8 per nm²; H partly bonded to the surface's La at 2.98 Å; counted from a metastable form of the clean slab; its class is unchecked against measurements", "r²SCAN+rVV10": -0.54, "rev-vdW-DF2": -0.42, "RPBE-D3": -0.54, "HSE06-D3": -0.71, "ωB97M-V": -0.58}, {"member": "SiMe4", "note": "0.8 per nm²; no bond to the surface; counted from a metastable form of the clean slab; its class is unchecked against measurements", "r²SCAN+rVV10": -0.52, "rev-vdW-DF2": -0.41, "RPBE-D3": -0.58, "HSE06-D3": -0.67, "ωB97M-V": -0.54}], "agreement": {"margin": 0.05, "all methods": {"on_each_member's_sign": {"agree": 3, "disagree": 0}, "on_each_pair's_order": {"agree": 2, "disagree": 0, "too_close_to_tell": 1}}, "rev-vdW-DF2 against r²SCAN+rVV10": {"on_each_member's_sign": {"agree": 3, "disagree": 0}, "on_each_pair's_order": {"agree": 2, "disagree": 0, "too_close_to_tell": 1}, "mean_difference": 0.123, "mean_absolute_difference_as_percent_of_the_mean_size": 25.5, "mean_absolute_difference_in_changes_between_members_as_percent_of_their_mean_size": 20.0}, "RPBE-D3 against r²SCAN+rVV10": {"on_each_member's_sign": {"agree": 3, "disagree": 0}, "on_each_pair's_order": {"agree": 2, "disagree": 0, "too_close_to_tell": 1}, "mean_difference": 0.0333, "mean_absolute_difference_as_percent_of_the_mean_size": 15.2, "mean_absolute_difference_in_changes_between_members_as_percent_of_their_mean_size": 146.7}, "HSE06-D3 against r²SCAN+rVV10": {"on_each_member's_sign": {"agree": 3, "disagree": 0}, "on_each_pair's_order": {"agree": 2, "disagree": 0, "too_close_to_tell": 1}, "mean_difference": -0.163, "mean_absolute_difference_as_percent_of_the_mean_size": 33.8, "mean_absolute_difference_in_changes_between_members_as_percent_of_their_mean_size": 13.3}, "ωB97M-V against r²SCAN+rVV10": {"on_each_member's_sign": {"agree": 3, "disagree": 0}, "on_each_pair's_order": {"agree": 2, "disagree": 0, "too_close_to_tell": 1}, "mean_difference": -0.0167, "mean_absolute_difference_as_percent_of_the_mean_size": 4.8, "mean_absolute_difference_in_changes_between_members_as_percent_of_their_mean_size": 33.3}}}]}